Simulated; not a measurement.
{"series": "Ordered monolayers: R = butyl; bare Pd(111); 3.81 molecules per nm²", "what_changes": "the head", "about": "These values are gathered from the members' own records, and the series may have further members that aren't given here. A pair of members is compared in the methods that have both. The methods disagree on it if two put it in opposite orders, each by more than any stated margin, and it's otherwise too close to tell if one is within that margin. Signs are counted likewise. A percentage is null where the mean size is within the margin. Agreement between methods doesn't show that they're right.", "quantities": [{"quantity": "the energy of the equation, per molecule, in eV", "methods_and_checks": ["Plane-wave PAW DFT in VASP 6.6.1, at 0 K with no vibrations. rev-vdW-DF2 relaxed the structures, and r²SCAN+rVV10, optB88-vdW and BEEF-vdW are single points on those. These calculations missed our marks against measured monolayers, as their changes of work function are off by 69 to 87%, mostly too negative, and their energies are unchecked. A second, harder search of 55 random layers found a packing over 0.1 eV lower for 3 of them, by up to 0.3 eV (16%). It moved their changes of work function, which depend strongly on the packing, by about 0.14 eV (12%) on average, and by up to 1.6 eV."], "members": [{"member": "R–COOH → RCOO* + ½ H₂", "rev-vdW-DF2": -0.62, "r²SCAN+rVV10": -0.8, "optB88-vdW": -0.85, "BEEF-vdW": -0.13}, {"member": "R–NH₂ → RNH₂*", "rev-vdW-DF2": -1.25, "r²SCAN+rVV10": -1.39, "optB88-vdW": -1.38, "BEEF-vdW": -0.71}, {"member": "R–PO(OH)₂ → RPO₃H* + ½ H₂", "rev-vdW-DF2": -1.29, "r²SCAN+rVV10": -1.53, "optB88-vdW": -1.54, "BEEF-vdW": -0.71}, {"member": "R–SH → RS* + ½ H₂", "rev-vdW-DF2": -1.91, "r²SCAN+rVV10": -2.1, "optB88-vdW": -1.96, "BEEF-vdW": -1.32}], "agreement": {"margin": 0.1, "all methods": {"on_each_member's_sign": {"agree": 4, "disagree": 0}, "on_each_pair's_order": {"agree": 5, "disagree": 0, "too_close_to_tell": 1}}, "r²SCAN+rVV10 against rev-vdW-DF2": {"on_each_member's_sign": {"agree": 4, "disagree": 0}, "on_each_pair's_order": {"agree": 5, "disagree": 0, "too_close_to_tell": 1}, "mean_difference": -0.188, "mean_absolute_difference_as_percent_of_the_mean_size": 14.8, "mean_absolute_difference_in_changes_between_members_as_percent_of_their_mean_size": 7.9}, "optB88-vdW against rev-vdW-DF2": {"on_each_member's_sign": {"agree": 4, "disagree": 0}, "on_each_pair's_order": {"agree": 5, "disagree": 0, "too_close_to_tell": 1}, "mean_difference": -0.165, "mean_absolute_difference_as_percent_of_the_mean_size": 13.0, "mean_absolute_difference_in_changes_between_members_as_percent_of_their_mean_size": 17.9}, "BEEF-vdW against rev-vdW-DF2": {"on_each_member's_sign": {"agree": 4, "disagree": 0}, "on_each_pair's_order": {"agree": 5, "disagree": 0, "too_close_to_tell": 1}, "mean_difference": 0.55, "mean_absolute_difference_as_percent_of_the_mean_size": 43.4, "mean_absolute_difference_in_changes_between_members_as_percent_of_their_mean_size": 8.7}}}, {"quantity": "the change of work function, in eV", "methods_and_checks": ["Plane-wave PAW DFT in VASP 6.6.1, at 0 K with no vibrations. rev-vdW-DF2 relaxed the structures, and r²SCAN+rVV10, optB88-vdW and BEEF-vdW are single points on those. These calculations missed our marks against measured monolayers, as their changes of work function are off by 69 to 87%, mostly too negative, and their energies are unchecked. A second, harder search of 55 random layers found a packing over 0.1 eV lower for 3 of them, by up to 0.3 eV (16%). It moved their changes of work function, which depend strongly on the packing, by about 0.14 eV (12%) on average, and by up to 1.6 eV."], "members": [{"member": "R–COOH → RCOO* + ½ H₂", "rev-vdW-DF2": -0.95, "r²SCAN+rVV10": -0.87, "optB88-vdW": -0.92, "BEEF-vdW": -0.76}, {"member": "R–NH₂ → RNH₂*", "rev-vdW-DF2": -2.74, "r²SCAN+rVV10": -2.74, "optB88-vdW": -2.74, "BEEF-vdW": -2.63}, {"member": "R–PO(OH)₂ → RPO₃H* + ½ H₂", "rev-vdW-DF2": -1.21, "r²SCAN+rVV10": -1.1, "optB88-vdW": -1.18, "BEEF-vdW": -0.99}, {"member": "R–SH → RS* + ½ H₂", "rev-vdW-DF2": -1.61, "r²SCAN+rVV10": -1.53, "optB88-vdW": -1.58, "BEEF-vdW": -1.41}], "agreement": {"margin": 0.3, "all methods": {"on_each_member's_sign": {"agree": 4, "disagree": 0}, "on_each_pair's_order": {"agree": 5, "disagree": 0, "too_close_to_tell": 1}}, "r²SCAN+rVV10 against rev-vdW-DF2": {"on_each_member's_sign": {"agree": 4, "disagree": 0}, "on_each_pair's_order": {"agree": 5, "disagree": 0, "too_close_to_tell": 1}, "mean_difference": 0.0675, "mean_absolute_difference_as_percent_of_the_mean_size": 4.1, "mean_absolute_difference_in_changes_between_members_as_percent_of_their_mean_size": 5.7}, "optB88-vdW against rev-vdW-DF2": {"on_each_member's_sign": {"agree": 4, "disagree": 0}, "on_each_pair's_order": {"agree": 5, "disagree": 0, "too_close_to_tell": 1}, "mean_difference": 0.0225, "mean_absolute_difference_as_percent_of_the_mean_size": 1.4, "mean_absolute_difference_in_changes_between_members_as_percent_of_their_mean_size": 1.6}, "BEEF-vdW against rev-vdW-DF2": {"on_each_member's_sign": {"agree": 4, "disagree": 0}, "on_each_pair's_order": {"agree": 5, "disagree": 0, "too_close_to_tell": 1}, "mean_difference": 0.18, "mean_absolute_difference_as_percent_of_the_mean_size": 11.1, "mean_absolute_difference_in_changes_between_members_as_percent_of_their_mean_size": 5.9}}}]}